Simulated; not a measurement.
{"series": "Core-level shifts of the host's atoms around a guest on a site of Si next to a vacancy of Si in 4H-SiC", "what_changes": "the guest and the charge, and with them at times the shape or the kind of site", "about": "These values are gathered from the members' own records, and the series may have further members that aren't given here. A pair of members is compared in the methods that have both. The methods disagree on it if two put it in opposite orders, each by more than any stated margin, and it's otherwise too close to tell if one is within that margin. Signs are counted likewise. A percentage is null where the mean size is within the margin. Agreement between methods doesn't show that they're right.", "quantities": [{"quantity": "the C 1s shift of any C that is bonded to H, or else of the defect's own C, or else of the one whose bonds it changes most, or if our count of bonds finds none, of the one within 5.5 Å that has the largest initial-state shift, against its own site in the perfect crystal (or, if it's on none, the mean of the sites), in eV", "methods_and_checks": ["Each is a ΔSCF shift in VASP, with a whole core hole, on r²SCAN's structure in a cell of 160 sites, and is positive for a higher binding energy. A small v is a vacancy. This method missed its lab check: r²SCAN's shifts of hosts' atoms were a mean 56% off those measured for the same bonds at surfaces, at interfaces and in films, mostly too large at charged defects and too small at neutral ones, and its shifts of guests were 89% off. That of Si–H in silicon had the wrong sign, and no metal's line was checked."], "members": [{"member": "As_Si–v_Si(-3)", "note": "The C is on or near a site of its own, 1.8 Å from the nearest part of the defect, and has 2 Si at 1.79 Å and 1 As at 1.82 Å. The empty site of Si is of kind 1 of 2, which has 4 C at 1.88 to 1.89 Å in the perfect crystal. The site of Si that holds As is of kind 2 of 2, which has 4 C at 1.89 to 1.90 Å in the perfect crystal.", "r²SCAN": -2.08, "HSE06": -2.12, "PBEsol": -1.98}, {"member": "P_Si–v_Si(-3)", "note": "The C is on or near a site of its own, 1.7 Å from the nearest part of the defect, and has 1 P at 1.69 Å and 2 Si at 1.81 Å. The empty site of Si is of kind 1 of 2, which has 4 C at 1.88 to 1.89 Å in the perfect crystal. The site of Si that holds P is of kind 2 of 2, which has 4 C at 1.89 to 1.90 Å in the perfect crystal.", "r²SCAN": -2.09, "HSE06": -2.14, "PBEsol": -2.0}], "agreement": {"margin": 0.1, "all methods": {"on_each_member's_sign": {"agree": 2, "disagree": 0}, "on_each_pair's_order": {"agree": 0, "disagree": 0, "too_close_to_tell": 1}}, "HSE06 against r²SCAN": {"on_each_member's_sign": {"agree": 2, "disagree": 0}, "on_each_pair's_order": {"agree": 0, "disagree": 0, "too_close_to_tell": 1}, "mean_difference": -0.045, "mean_absolute_difference_as_percent_of_the_mean_size": 2.2, "mean_absolute_difference_in_changes_between_members_as_percent_of_their_mean_size": null}, "PBEsol against r²SCAN": {"on_each_member's_sign": {"agree": 2, "disagree": 0}, "on_each_pair's_order": {"agree": 0, "disagree": 0, "too_close_to_tell": 1}, "mean_difference": 0.095, "mean_absolute_difference_as_percent_of_the_mean_size": 4.6, "mean_absolute_difference_in_changes_between_members_as_percent_of_their_mean_size": null}}}]}